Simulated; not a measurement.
{"material": "amorphous Si₅₆La₂₇Al₁₇ oxynitride with 30% N", "family": "silicate, aluminate and oxynitride glasses", "design": {"Al": 17, "Mg": 0, "Sr": 0, "La": 27, "Y": 0, "Sc": 0, "Ta": 0, "Ti": 0, "nitrogen": 30}, "nominal_atomic_percent": {"Si": 21.98, "La": 10.6, "Al": 6.67, "O": 42.53, "N": 18.23}, "method": "One small cell of this glass, which a learned potential quenched from the melt. r²SCAN in the DFT code relaxed the atoms without spin, in a cell whose volume the potential had set, and HSE06 was run on the result. A gap lies between a cell's highest filled and lowest empty levels at Γ, so tail and defect states count. The formation energy is from the elements' crystals and O₂ and N₂ molecules, with no correction. The quench is many orders of magnitude faster than any real melt's, and the glass has no hydrogen or pores, so a deposited film may be denser or lighter. This composition may crystallise, unmix or lose nitrogen when it is really melted.", "check_against_measurements": "None of these values has been checked against measurements.", "atoms_in_the_cell": {"Al": 5, "La": 8, "N": 15, "O": 33, "Si": 18}, "shows_crystalline_order": false, "formation_energy_ev_per_atom": -2.579, "r2scan_gap_ev": 3.647, "hse06_gap_ev": 4.741, "relaxation": {"converged": true, "steps": 9, "energy_change_ev": -0.135, "largest_force_left_ev_per_angstrom": 0.03}, "structure_from_the_learned_potential": {"cubic_cell_side_angstrom": 10.221, "positions_angstrom": {"Al": [[8.593, 7.569, 4.45], [6.869, 0.226, 4.152], [3.251, 4.398, 1.928], [0.884, 7.144, 6.013], [1.456, 9.667, 9.295]], "La": [[7.712, 2.928, 9.04], [1.676, 3.763, 5.662], [0.917, 5.872, 9.49], [5.19, 1.406, 1.456], [9.575, 0.134, 6.322], [5.9, 7.573, 1.055], [6.59, 7.188, 7.371], [4.472, 1.995, 7.734]], "N": [[4.908, 5.955, 4.543], [0.338, 8.19, 9.28], [2.111, 6.69, 4.576], [6.341, 3.915, 4.343], [3.401, 2.788, 1.019], [8.547, 2.029, 1.207], [9.874, 6.786, 3.2], [7.24, 6.213, 2.646], [0.523, 5.557, 6.871], [2.462, 0.238, 3.373], [0.942, 2.455, 2.398], [0.751, 2.906, 10.157], [1.914, 0.319, 0.681], [9.782, 3.105, 7.657], [7.494, 8.564, 9.388]], "O": [[4.17, 8.52, 4.125], [1.619, 8.661, 6.579], [8.82, 6.869, 0.62], [1.843, 5.515, 2.009], [3.1, 9.466, 8.517], [5.344, 3.749, 9.26], [6.632, 2.838, 6.887], [8.711, 4.005, 5.548], [3.574, 0.06, 6.01], [6.064, 0.905, 9.538], [8.165, 5.25, 7.965], [4.567, 5.361, 1.161], [9.369, 4.581, 1.504], [9.769, 0.342, 3.205], [4.045, 3.636, 6.029], [0.687, 0.747, 8.349], [9.611, 8.003, 5.787], [5.491, 6.415, 9.279], [9.199, 9.494, 0.99], [8.135, 0.687, 8.069], [7.749, 1.558, 4.903], [5.155, 0.716, 4.022], [7.177, 0.129, 2.403], [3.957, 7.618, 6.51], [3.53, 3.83, 3.583], [2.237, 2.723, 7.787], [5.937, 9.48, 7.451], [4.239, 9.381, 1.516], [7.574, 8.99, 4.674], [7.498, 6.379, 5.24], [3.058, 5.334, 9.209], [0.869, 1.608, 5.071], [1.909, 8.078, 2.095]], "Si": [[4.669, 4.225, 4.665], [2.626, 9.535, 1.859], [6.589, 5.64, 4.096], [8.834, 6.057, 2.061], [4.573, 5.116, 9.724], [9.07, 8.35, 10.056], [0.807, 2.383, 8.503], [6.917, 9.992, 8.641], [9.891, 3.021, 1.348], [3.806, 10.1, 4.382], [3.742, 7.14, 4.898], [3.126, 8.994, 6.993], [1.925, 2.033, 0.951], [7.353, 3.053, 5.445], [1.38, 6.775, 2.983], [9.316, 4.618, 7.0], [8.709, 0.497, 1.9], [0.961, 1.159, 3.512]]}}, "structure_relaxed_by_dft": {"cubic_cell_side_angstrom": 10.221, "positions_angstrom": {"Al": [[8.586, 7.559, 4.399], [6.844, 0.174, 4.183], [3.25, 4.398, 1.938], [0.881, 7.155, 5.949], [1.444, 9.674, 9.297]], "La": [[7.692, 2.961, 9.042], [1.668, 3.769, 5.612], [0.881, 5.82, 9.407], [5.273, 1.455, 1.474], [9.588, 0.089, 6.349], [5.946, 7.586, 1.028], [6.572, 7.207, 7.328], [4.45, 2.026, 7.746]], "N": [[4.959, 5.985, 4.568], [0.329, 8.187, 9.279], [2.136, 6.707, 4.552], [6.326, 3.907, 4.365], [3.425, 2.757, 1.096], [8.539, 2.017, 1.238], [9.888, 6.776, 3.157], [7.259, 6.19, 2.638], [0.485, 5.571, 6.777], [2.458, 0.227, 3.371], [0.938, 2.432, 2.431], [0.798, 2.856, 10.195], [1.918, 0.295, 0.687], [9.777, 3.218, 7.798], [7.483, 8.582, 9.348]], "O": [[4.194, 8.538, 4.123], [1.595, 8.646, 6.598], [8.768, 6.867, 0.586], [1.85, 5.504, 2.001], [3.101, 9.475, 8.52], [5.316, 3.752, 9.295], [6.582, 2.808, 6.881], [8.714, 3.913, 5.572], [3.543, 0.062, 6.015], [6.041, 0.922, 9.51], [8.12, 5.287, 7.91], [4.567, 5.36, 1.166], [9.392, 4.577, 1.421], [9.773, 0.304, 3.222], [4.029, 3.713, 6.068], [0.705, 0.77, 8.34], [9.638, 8.054, 5.684], [5.481, 6.423, 9.268], [9.172, 9.487, 0.986], [8.161, 0.723, 8.102], [7.728, 1.501, 4.938], [5.141, 0.727, 4.04], [7.187, 0.09, 2.44], [3.948, 7.636, 6.504], [3.515, 3.902, 3.623], [2.224, 2.77, 7.78], [5.971, 9.533, 7.402], [4.275, 9.392, 1.516], [7.476, 8.907, 4.712], [7.585, 6.31, 5.237], [3.043, 5.351, 9.224], [0.857, 1.573, 5.1], [1.973, 8.065, 2.086]], "Si": [[4.667, 4.263, 4.697], [2.662, 9.529, 1.86], [6.632, 5.629, 4.11], [8.846, 6.042, 2.021], [4.558, 5.136, 9.731], [9.057, 8.354, 10.047], [0.813, 2.402, 8.528], [6.919, 10.03, 8.615], [9.903, 2.995, 1.35], [3.795, 10.105, 4.39], [3.766, 7.16, 4.883], [3.104, 8.998, 6.997], [1.945, 2.001, 1.002], [7.339, 3.003, 5.456], [1.4, 6.769, 2.956], [9.291, 4.637, 6.981], [8.708, 0.48, 1.927], [0.951, 1.133, 3.542]]}}, "run_times": ["a learned potential's quench at 7 K/ps in LAMMPS, 4 melts to a run, 4 runs (400 atoms): 4,439 to 5,002 s each on 4 vCPUs (AMD EPYC).", "a learned potential's quench of 6 small cells in LAMMPS (79 atoms): 218 s on 4 vCPUs (AMD EPYC).", "r²SCAN relaxation, 6 runs (79 atoms): 48 to 125 s each on 16 vCPUs (Intel Xeon).", "r²SCAN single point, 6 runs (79 atoms): 10 to 25 s each on 16 vCPUs (Intel Xeon).", "HSE06 single point, 6 runs (79 atoms): 18 to 32 s each on 16 vCPUs (Intel Xeon)."]}